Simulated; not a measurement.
{"property": "how strain changes a point defect's energies", "host": "wurtzite AlN", "formula": "AlN", "defect": "B on a site of Al paired with B on a site of Al", "symbol": "B_Al–B_Al", "method": "Plane-wave PAW DFT, in a supercell of 300 sites with one k-point at Γ, Gaussian smearing of 0.01 eV and no symmetry, at 0 K and without vibrations, dispersion or spin–orbit coupling. Each charge starts from its own lowest site, structure and spin, which a search of many sites, rebonded shapes and random moves had found in r²SCAN and HSE06, without strain and with an older build. HSE06 relaxed the atoms to 0.005 eV/Å without strain, and to 0.01 at each strain of the series. DD-r²SCAN and r²SCAN each moved the atoms again, without strain. Each method has its own lattice and elastic constants, and its cutoff's middle is 510 eV in HSE06, 570 eV in DD-r²SCAN and 570 eV in r²SCAN. DD-r²SCAN is a dielectric-dependent global hybrid on r²SCAN, whose 23.6% of exact exchange is the inverse of r²SCAN's optical permittivity. G₀W₀ gives only the slope of the host's gap, on r²SCAN's orbitals and lattice and among 6×6×2 k-points, and warned that its gap or screening isn't converged. Each relaxed cell was searched for lower electronic states, with an open shell's net spin held. A strained one starts from the unstrained structure and magnetic order, so another form may come lower under strain. Dipoles come from the stress less the perfect supercell's, averaged over the defect's own symmetry. Charged formation energies have Kumagai and Oba's correction, with r²SCAN's static permittivity and its slope in the strain. Their dipoles take the band edge's own slope, in place of the program's estimated offset.", "known_error": "Against measurements, and as a share of their mean size, HSE06 missed the volumes of 12 dopants in Si, Ge, GaAs and diamond by 20% on average, the pressure shifts of 16 levels in Si, Ge, GaAs and InP by 19%, and the traceless dipoles of 6 defects in Si and diamond by 26%, with every clear sign right. Most of those levels' shifts are largely the band's own. No other host was checked, and so no oxide or nitride.", "definitions": "Strain and stress are positive in tension. The conventional cell's a lies along x and its b in the plane of x and y, and tensors are listed as xx, yy, zz, yz, xz and xy. The elastic dipole is minus the formation energy's slope in the strain, with the atoms' chemical potentials fixed. The relaxation volume is that energy's slope in the pressure, where 1 Å³ is 6.24 meV/GPa. It's the crystal's change of volume at a fixed number of sites. An atom's listed neighbours are only its nearest, and may leave out bonds that are over about a tenth longer. A charged defect's values depend on where its electrons go, and have the Fermi level tied to the valence band's top unless they name the conduction band. Where a strain splits either edge, dipoles and slopes take its mean, while the series takes the highest valence state and the lowest conduction one. Under biaxial strain the crystal is a film on the named plane with a free face, and under uniaxial stress a bar along the named direction with free sides, both by linear elasticity. Slopes are for the printed orientation under each equivalent plane or direction. The series takes at each sign the one that lowers the energy most, as if the defect could turn. Each charge is oriented and turned by itself, so the difference of two charges' printed slopes needn't be a level's. The values hold only for the printed form and its copies under the host's symmetry. Any form on an unlike site or along an unlike bond (basal instead of along c, or the reverse) wasn't strained, though it can lie close in energy and have slopes of the other sign.", "notes": ["At the charge 0: In the search this pair lay above its separated parts at every Fermi level, so it isn't bound, and would last only while they can't move.", "By the search it can also take the charge -2, at which it wasn't strained."], "host_crystal": {"space_group": "P6_3mc", "a_b_c_Å": {"HSE06": [3.105, 3.105, 4.968], "DD-r²SCAN": [3.094, 3.094, 4.951], "r²SCAN": [3.107, 3.107, 4.979]}, "volume_per_atom_Å3": {"HSE06": 10.37, "DD-r²SCAN": 10.26, "r²SCAN": 10.41}, "bulk_modulus_GPa": {"HSE06": 212, "DD-r²SCAN": 220, "r²SCAN": 210}, "elastic_constants_in_HSE06_GPa": {"C11": 406, "C12": 140, "C13": 110, "C33": 381, "C44": 123, "C66": 133}, "band_gap_eV": {"HSE06": 5.62, "DD-r²SCAN": 6.79, "r²SCAN": 4.91}, "gap_under_pressure_meV_per_GPa": {"HSE06": 43.7, "DD-r²SCAN": 43.8, "r²SCAN": 42.1, "G₀W₀": 47.5}, "dipole_to_add_per_unit_charge_for_the_conduction_band_in_HSE06_eV": [12.2, 12.2, 4.4, 0.0, 0.0, 0.0]}, "states": [{"charge": 1, "net_spin_μB": 1, "structure_in_HSE06": {"point_group_within_0.04_Å": "1", "in_words": "One B has 4 N at 1.59 to 1.66 Å, and lies on a site of Al, which in the perfect crystal has 4 neighbours at a mean 1.89 Å. One B has 3 N at 1.52 Å, and lies 0.53 Å from a site of Al, which in the perfect crystal has 4 neighbours at a mean 1.89 Å. The host's other largest moves are N by 0.49 Å. The largest moments, in μB, are 0.69 on N.", "nearest_atoms_Å": ["B -1.00 -1.51 -0.08", "B 1.00 1.51 0.08", "N 1.97 0.54 -0.59", "N 0.65 2.83 -0.59", "N 0.65 1.30 1.54", "N -1.22 -0.06 -0.70", "N -0.97 -1.44 1.56", "N 0.37 -2.22 -0.63", "N -2.37 -2.26 -0.64"]}, "Bader_charges_and_volumes_in_HSE06": "B +2.20 e and 1.9 Å³; B +2.23 e and 2.1 Å³; the perfect host's Al +2.48 e and 3.7 Å³; the perfect host's N -2.48 e and 17.0 Å³", "elastic_dipole_eV": {"HSE06": [-21.1, -22.8, -15.3, 2.2, 3.4, 5.4], "DD-r²SCAN": [-21.5, -23.2, -15.5, 2.2, 3.5, 5.6], "r²SCAN": [-20.5, -22.4, -14.7, 2.2, 3.4, 5.2]}, "relaxation_volume_Å3": {"HSE06": -14.7, "DD-r²SCAN": -14.4, "r²SCAN": -14.4}, "relaxation_volume_with_the_Fermi_level_at_the_conduction_band_Å3": {"HSE06": -7.7, "DD-r²SCAN": -7.3, "r²SCAN": -7.7}, "slopes_of_the_formation_energy": {"meV_per_%_of_biaxial_strain": {"(0 0 1)": {"HSE06": 352, "DD-r²SCAN": 360, "r²SCAN": 348}}, "meV_per_%_of_strain_under_uniaxial_stress": {"[1 0 0]": {"HSE06": 114, "DD-r²SCAN": 117, "r²SCAN": 112}, "[1 1 0]": {"HSE06": 70, "DD-r²SCAN": 71, "r²SCAN": 72}, "[0 1 0]": {"HSE06": 190, "DD-r²SCAN": 195, "r²SCAN": 189}}}}, {"charge": 0, "net_spin_μB": 0, "structure_in_HSE06": {"point_group_within_0.1_Å": "m", "in_words": "One B has 4 N at 1.65 to 1.73 Å, and lies on a site of Al, which in the perfect crystal has 4 neighbours at a mean 1.89 Å. One B has 4 N at 1.61 to 1.72 Å, and lies on a site of Al, which in the perfect crystal has 4 neighbours at a mean 1.89 Å.", "nearest_atoms_Å": ["B 0.74 0.43 -1.20", "B -0.74 -0.43 1.20", "N -0.56 -0.32 -1.80", "N -2.11 0.36 0.71", "N -0.74 -2.00 0.71", "N -0.72 -0.41 2.88", "N 2.16 -0.33 -1.74", "N 0.80 2.03 -1.74", "N 0.63 0.36 0.52"]}, "Bader_charges_and_volumes_in_HSE06": "B +2.15 e and 2.2 Å³; B +2.14 e and 2.2 Å³", "elastic_dipole_eV": {"HSE06": [-28.0, -27.8, -25.7, 0.3, 0.6, -0.2], "DD-r²SCAN": [-28.3, -28.2, -25.9, 0.3, 0.5, -0.1], "r²SCAN": [-27.0, -26.9, -24.8, 0.2, 0.4, -0.1]}, "relaxation_volume_Å3": {"HSE06": -20.5, "DD-r²SCAN": -19.9, "r²SCAN": -20.0}, "slopes_of_the_formation_energy": {"meV_per_%_of_biaxial_strain": {"(0 0 1)": {"HSE06": 410, "DD-r²SCAN": 419, "r²SCAN": 403}}, "meV_per_%_of_strain_under_uniaxial_stress": {"[1 0 0], [1 1 0]": {"HSE06": 147, "DD-r²SCAN": 150, "r²SCAN": 145}, "[0 1 0]": {"HSE06": 143, "DD-r²SCAN": 147, "r²SCAN": 142}}}}], "levels": [{"transition": "(+1/0)", "notes": ["These charges' lowest forms are different centres, on unlike sites, along unlike axes or with their parts exchanged. So this level and its shifts hold only if the defect can move from one to the other."], "above_the_valence_band_eV": {"HSE06": 1.27, "DD-r²SCAN": 1.86, "r²SCAN": 0.8}, "growth_of_its_distance_from_the_valence_band_meV_per_GPa": {"HSE06": -36, "DD-r²SCAN": -35, "r²SCAN": -35}, "growth_of_its_distance_from_the_conduction_band_meV_per_GPa": {"HSE06": 80, "DD-r²SCAN": 78, "r²SCAN": 77}}], "agreement_of_the_methods": "Each of the defect's volumes and slopes has 3 methods. Of the 12 that aren't close to zero, they agree on every sign, and their range is a median 4% of the largest size. They agree on the order of the charges' volumes.", "series_in_HSE06": {"hydrostatic_pressure": {"volume_change_%": [-1.5, 0.0, 1.5], "pressure_GPa": [3.27, 0.0, -3.08], "band_gap_eV": [5.761, 5.623, 5.485], "charge_+1": {"change_in_formation_energy_meV": [-297, 0, 285], "the_same_at_the_conduction_band_meV": [-159, 0, 148], "mean_distance_from_B_to_its_4_nearest_N_Å": [1.626, 1.634, 1.642], "mean_distance_from_B_to_its_3_nearest_N_Å": [1.513, 1.518, 1.524]}, "charge_0": {"change_in_formation_energy_meV": [-413, 0, 400], "mean_distance_from_B_to_its_4_nearest_N_Å": [1.668, 1.677, 1.687]}, "(+1/0)_between_different_centres_above_the_valence_band_eV": [1.157, 1.274, 1.388]}, "biaxial_strain_on_(0 0 1)": {"strain_%": [-2.0, -1.0, 0.0, 1.0, 2.0], "stress_GPa": [-10.51, -5.05, 0.0, 4.65, 8.92], "volume_change_per_unit_strain": 1.42, "band_gap_eV": [6.014, 5.84, 5.623, 5.405, 5.189], "rise_of_the_valence_top_beyond_its_mean_slope_meV": [28, -2, 0, -4, -15], "charge_+1": {"change_in_formation_energy_meV": [-723, -365, 0, 335, 640], "the_same_at_the_conduction_band_meV": [-331, -148, 0, 117, 206], "mean_distance_from_B_to_its_4_nearest_N_Å": [1.621, 1.627, 1.634, 1.64, 1.647], "mean_distance_from_B_to_its_3_nearest_N_Å": [1.511, 1.515, 1.518, 1.522, 1.526]}, "charge_0": {"change_in_formation_energy_meV": [-860, -420, 0, 399, 778], "mean_distance_from_B_to_its_4_nearest_N_Å": [1.663, 1.67, 1.677, 1.685, 1.694]}, "(+1/0)_between_different_centres_above_the_valence_band_eV": [1.136, 1.219, 1.274, 1.338, 1.411]}, "uniaxial_stress_along_[1 0 0]_unless_another_is_named": {"strain_%": [-1.0, 0.0, 1.0], "stress_GPa": [-3.53, 0.0, 3.35], "volume_change_per_unit_strain": 0.51, "band_gap_eV": [5.698, 5.623, 5.544], "charge_+1": {"direction": ["[0 1 0]", null, "[1 1 0]"], "change_in_formation_energy_meV": [-191, 0, 66], "the_same_at_the_conduction_band_meV": [-116, 0, -13], "mean_distance_from_B_to_its_4_nearest_N_Å": [1.631, 1.634, 1.635], "mean_distance_from_B_to_its_3_nearest_N_Å": [1.516, 1.518, 1.519]}, "charge_0": {"direction": ["[1 0 0]", null, "[0 1 0]"], "change_in_formation_energy_meV": [-148, 0, 142], "mean_distance_from_B_to_its_4_nearest_N_Å": [1.675, 1.677, 1.68]}, "(+1/0)_between_different_centres_above_the_valence_band_eV": [1.317, 1.274, 1.35]}}, "run_times": ["HSE06 relaxation and search for lower states of the perfect supercell, in the DFT code (300 atoms): 30 s on one H100.", "HSE06 relaxation and search for lower states, in the DFT code, 2 runs (300 atoms): 32 to 39 s each on one H200.", "HSE06 relaxations and searches for lower states under strain of the perfect supercell, in the DFT code, 5 runs (300 atoms): 50 to 97 s each on one H200.", "HSE06 relaxations and searches for lower states under strain, in the DFT code, 2 runs (300 atoms): 173 to 174 s each on one H200.", "DD-r²SCAN relaxation and search for lower states of the perfect supercell, in the DFT code (300 atoms): 43 s on one H200.", "DD-r²SCAN relaxation and search for lower states, in the DFT code, 2 runs (300 atoms): 37 to 49 s each on one H200.", "r²SCAN relaxation and search for lower states of the perfect supercell, in the DFT code (300 atoms): 66 s on 16 vCPUs (AMD EPYC).", "r²SCAN relaxation and search for lower states, in the DFT code, 2 runs (300 atoms): 111 to 180 s each on 16 vCPUs (AMD EPYC)."]}